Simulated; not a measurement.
{"film": "amorphous In–Ga–Zn oxide (In:Ga:Zn = 1:4:1)", "defect": "one F in place of an O", "series": "F atoms in place of O in amorphous In–Ga–Zn oxide (In:Ga:Zn = 1:4:1), from site to site", "method": "Plane-wave PAW DFT in our DFT code, at the one k-point (¼, ¼, ¼) and at the film's own fixed lattice. r²SCAN found the structures, with the middle of a smooth cutoff at 330 eV in the searches and then at 540 eV. HSE06, DD-PBE0 and HISS are single points at those structures, at 510 eV. DD-PBE0 has 1/ε∞ = 0.294 of exact exchange, by the film's calculated ε∞, and HISS is a double range-separated hybrid. An even number of electrons was relaxed without spin, and then tested for a lower magnetic state in r²SCAN, but not in the hybrids. \"HSE06, relaxed\" is no single point, but has each structure converged again in HSE06. At each charge DFT relaxed starting structures about the site. Where a first round of those gave a form of the wanted sort, with an even number of electrons, a learned potential proposed more. The lowest form of that sort was taken, which needn't be the lowest in the cell. Where hops were searched, it then settled, step by step, into any lower minimum that it reaches with its charge kept, either over less than 0.2 eV or, if that minimum is no hop away, by a way no higher than its lowest hop. The film wasn't annealed about it. At +1 it's the ion F⁻ at the chosen O's site, or within 2.5 Å of it. At −1, r²SCAN searched for a form that traps two further electrons on metals, of which one lies within 4.2 Å of that site or of the ion. Where there is none, or the level (+1/−1) lies over the conduction edge, it's a shallow donor as far as this search shows, and any such trap is at most metastable. Its starts had the ion at or beside its site, so that form and level are for an ion that has had no time to diffuse away. Parting into a neutral vacancy and a distant ion is often lower, and is estimated apart, where both were calculated. That adds the vacancy's formation energy to that of the added ion that is its cell's lowest in r²SCAN, with no interaction or barrier. Charge 0 wasn't searched, since all three traps of one electron that we tested gave it to the band in a larger cell. A hop moves the defect by over 1.5 Å, or changes which anions are bonded to each other. It keeps its charge all the way, and in r²SCAN has a barrier back of at least 0.15 eV. Ways on which the charge leaves for a band weren't aimed at, and don't count. A move of under 2.5 Å counts only if the ion both loses a metal and gains one. Changing places with an O was hardly searched. A hop may only cross the void that it's in, and leaving that can take several times as much, so the lowest doesn't show how mobile it is. Its hops were aimed at places between the film's atoms. Most leave its own site vacant, though an O may move in. Those by way of a second vacancy, which may be far lower, weren't searched. A hop's barrier is r²SCAN's highest saddle over the start, with no zero-point energy or correction for images. Where it has several, those within 0.1 eV of that one were tested too, and some lower ones, as where its prefactor is large. Its rate adds the waiting time over any of them that lengthens the wait by a quarter or more in some method. An untested one may still be the slowest. A rate is along that one way, and counts no time in any minimum but the start. A hop's end may fall further. A single hop may be undone, so these aren't the activation energies of diffusion. Climbing-image nudged elastic bands (NEBs) ran towards the likeliest neighbouring minima. A saddle was sought at each hump, and any that converged was relaxed down both sides, until saddles, or NEBs with no hump, joined the two ends, or a few rounds had run. The lowest hops found are given, with each sort of end in turn. Rates are from harmonic transition-state theory with quantum modes and no thermal expansion, times Skodje and Truhlar's tunnelling factor for a parabolic barrier. A prefactor is one saddle's rate divided by exp(−barrier/kT), so it includes the zero-point energy, which the barrier leaves out. Every method's rate has r²SCAN's prefactor, in which any other mode within 15 cm⁻¹ of zero counts as 15. The modes are the whole cell's, at the lower cutoff. Structures and charges are r²SCAN's. A way that was still unjoined after a few rounds of NEBs was dropped, unless those put it under every joined hop, in which case more were run. In, Ga and Zn count as bonded to O, F or N within 2.65, 2.35 and 2.5 Å, and to Cl within 0.35 more. Two anions are bonded within 2.1 Å, or 2.3 with Cl. A metal's count of O leaves out an added O₂. Its bond to O is broken or made if it passes that length by 0.15 Å on both sides.", "film's_making": "The film is modelled by 8 cubic, periodic and stoichiometric cells of 174 atoms, with no surface and no hydrogen of their own. A learned potential cooled each from a melt, at 10 K/ps from 1,900 to 700 K, at no pressure. r²SCAN relaxed the cells to zero pressure, though a cube keeps a shear stress of about 1 GPa, and aged them: it put a vacancy (neutral, and +2) or a proton at each O, or a hydride beside each metal atom, relaxed, undid that and relaxed again, and kept any form that was over 0.04 eV lower with no O–O or metal–metal bond. A wider search can still find lower ones. A sputtered or ALD film isn't made so, and its structure may differ.", "known_errors": "At 14 sites of seven such defects in two compositions, r²SCAN's search was repeated with about twice the starts and paths. Two, of F and Cl in an O's place, found lower starts and hadn't ended. Of the others' 14 lowest barriers, eight stayed within 0.05 eV, and six fell, by 3 to 23%, so a lower hop is often missed. Converged again in cells four times as large, in r²SCAN at the lower cutoff, 13 barriers moved by 0.06 eV (root mean square; 4% of their mean), and one of them by about 20%. Another, which moves 26 atoms, didn't converge there. At the same structures, 94 r²SCAN barriers, none of them O₂'s, differed in VASP by 0.05 eV (root mean square; 4% of their mean), and the oxide ion's by 9%. Against the RPA at the same structures, 131 barriers of F, Cl, N₂ and the oxide ion differed by 8% in r²SCAN, 4% in HSE06, 5% in DD-PBE0 and 14% in HISS (root mean squares, over their mean of 1.3 eV). These defects' prefactors weren't tested, and nor was the harmonic approximation.", "lab_check": "We know of no measured barrier or rate that is surely this defect's, so these values are unchecked.", "cell": {"atoms": "In12 Ga48 Zn12 O102", "side_Å": 12.82, "film's_density_g/cm³": 5.53}, "site": "cell 2, site 164 (Ga3), an O that was chosen at random, apart from its cell's others", "charges": [{"charge": "+1", "start": {"it_is": "a fluoride ion", "its_anions": [{"atom": "F", "its_metals_(and_how_many_O_each_has)": "Ga at 1.83 Å (3 O)", "Bader_charge_e": -0.79}]}, "search": "18 relaxations at neighbouring places, 20 NEBs and 21 saddles, some of which may be the same", "hops": [{"hop": "F moves to another place", "its_move_Å": 2.56, "its_metals": {"kept": "Ga", "lost": "none", "gained": "Ga"}, "from_its_site_at_the_start_and_the_end_Å": [0.5, 2.5], "an_O_ends_within_1_Å_of_where_it_was": true, "saddles_on_the_way": 5, "film's_change": {"furthest_move": "O by 2.89 Å", "move_over_0.5_Å": "5 O and 1 F", "bonds_broken": "3 Ga–O and 1 Zn–O", "bonds_made": "1 In–O and 3 Ga–O"}, "saddle": {"its_unstable_mode_moves_most": "O", "its_anions": [{"atom": "F", "its_metals_(and_how_many_O_each_has)": "Ga at 1.89 Å (3 O), Ga at 2.17 Å (4 O)", "Bader_charge_e": -0.8}], "moving_O's_metals": "Ga at 1.87 Å (5 O), Ga at 1.99 Å (5 O), Ga at 2.02 Å (5 O)", "atoms_within_3.5_Å_of_the_moving_O_xyz": "O 0.00 0.00 0.00; Ga 0.02 -0.24 1.85; Ga 1.48 1.29 -0.31; Ga -0.18 -1.90 -0.65; Ga -2.13 0.45 -0.90; O 1.49 1.12 1.61; O -0.80 -2.05 1.15; O -1.27 -0.89 -1.95; O 0.58 1.50 -2.01; F -2.17 1.29 0.79; O 1.61 -2.12 -1.24; O 3.11 0.37 -0.81; O -0.88 0.76 3.12; O 0.93 -1.49 2.95; Ga 3.17 -1.40 -0.37", "imaginary_wavenumber_cm⁻¹": 114}, "end": {"it_is": "a fluoride ion", "its_anions": [{"atom": "F", "its_metals_(and_how_many_O_each_has)": "Ga at 1.96 Å (4 O), Ga at 1.97 Å (3 O)", "Bader_charge_e": -0.77}]}, "end_over_the_start_eV": {"r²SCAN": 0.17, "HSE06": 0.09, "DD-PBE0": 0.03, "HISS": -0.11, "HSE06, relaxed": 0.07}, "barrier_eV": {"r²SCAN": 1.19, "HSE06": 1.07, "DD-PBE0": 1.02, "HISS": 0.87, "HSE06, relaxed": 1.06}, "barrier's_range_across_methods": {"eV": 0.31, "percent_of_their_mean": 30}, "zero-point_change_eV": 0.06, "other_saddles_that_slow_it": [{"over_r²SCAN's_highest_eV": {"r²SCAN": -0.03, "HSE06": 0.03, "DD-PBE0": 0.06, "HISS": 0.07}, "imaginary_wavenumber_cm⁻¹": 141, "zero-point_change_eV": 0.04, "prefactor_THz": {"100 °C": 6.1, "250 °C": 8.0, "400 °C": 9.1}}], "rates": {"100 °C": {"prefactor_THz": 1.7, "log10_of_the_rate_per_second": {"r²SCAN": -3.9, "HSE06": -2.5, "DD-PBE0": -2.0, "HISS": -0.1, "HSE06, relaxed": -2.4}, "range_in_decades": 3.7}, "250 °C": {"prefactor_THz": 2.4, "log10_of_the_rate_per_second": {"r²SCAN": 0.9, "HSE06": 1.8, "DD-PBE0": 2.3, "HISS": 3.6, "HSE06, relaxed": 1.9}, "range_in_decades": 2.7}, "400 °C": {"prefactor_THz": 2.8, "log10_of_the_rate_per_second": {"r²SCAN": 3.5, "HSE06": 4.2, "DD-PBE0": 4.6, "HISS": 5.6, "HSE06, relaxed": 4.3}, "range_in_decades": 2.1}}, "notes": ["Its rates count the other saddle given too, while the barrier and the prefactor beside them are those of r²SCAN's highest alone. A height over it is from single points at both saddles, as the search left them, with spin tested only at a narrow gap. Relaxed HSE06 takes HSE06's."]}], "barriers_of_the_other_hops_that_were_found,_in_r²SCAN_at_the_lower_cutoff_eV": [1.3, 2.9, 3.08], "notes": ["r²SCAN's search also met a minimum 0.11 eV under the start, with the defect 3.0 Å away and 3 of the atoms moved by over 0.5 Å."]}], "note_on_the_runs": "A run of rough relaxations has up to four, with the time of all and the steps of the longest.", "run_times": ["rough r²SCAN relaxations of a search, in our DFT code, 5 runs (174 atoms): 423 to 1,061 s each on 4 vCPUs (AMD EPYC, AMD EPYC 9755).", "rough r²SCAN bands, with their saddles and descents, in our DFT code, 20 runs (174 atoms): 250 to 8,000 s each on 4 vCPUs (AMD EPYC, AMD EPYC 9755, Intel Xeon).", "r²SCAN saddle search and single point, in our DFT code (174 atoms): 227 s on 8 vCPUs (AMD EPYC).", "single points in HSE06, DD-PBE0, HISS, with the search for lower states, in our DFT code, 2 runs (174 atoms): 40 to 43 s each on one H100.", "HSE06 saddle search and single point, in our DFT code (174 atoms): 34 s on one H100.", "r²SCAN relaxation and single point, in our DFT code (174 atoms): 524 s on 8 vCPUs (Intel Xeon).", "HSE06 relaxation and single point, in our DFT code (174 atoms): 22 s on one H100.", "the whole cell's rough r²SCAN force constants, by finite differences, in our DFT code, 4 runs (174 atoms): 212 to 250 s each on one H100.", "single points in r²SCAN, HSE06, DD-PBE0, HISS, with the search for lower states, in our DFT code, 3 runs (174 atoms): 45 to 49 s each on one H100."]}